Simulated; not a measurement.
{"title": "P dissolved in ε-TaN, between its sites and at its vacancies", "series": ["Light impurities in ε-TaN, at N vacancies", "Light impurities in ε-TaN, at Ta vacancies", "Light impurities in ε-TaN, between the sites", "P in conducting nitrides, at vacancies", "P in conducting nitrides, between the sites"], "method": "Plane-wave PAW DFT in VASP 6.6.1, in a neutral periodic cell of the ideal crystal, of fixed size, with no spin–orbit coupling. The supercells have no spin, though PBEsol tested the guest's main structures for a moment. The learned potentials PET-OMat-S 1.0 and PET-MAD-S 1.6 proposed structures and shaped the optimiser's steps, and give none of the values. r²SCAN relaxed them with quicker settings: a coarse 2×2×2 k-mesh, a smearing of 0.2 eV, a cutoff of 400 eV, and softer PAW datasets, some with fewer semicore shells. Those also gave the guest's force constants, by central differences with the host held still. Its final energies are single points at 500 eV, with the recommended or harder datasets, on a 6×6×5 mesh in the coarse mesh's density (Harris's energy), extrapolated from a smearing of 0.1 eV to none. For those each structure was given any symmetry that it had within 0.1 Å, and stretched to those datasets' lattice, which was relaxed at 800 eV. r²SCAN+rVV10, PBEsol and RPBE gave single points at those structures on the coarse mesh, stretched to each one's own lattice (for r²SCAN+rVV10 only to first order, by the pressure), and take r²SCAN's correction for the mesh and its force constants. Each relaxed its own gases and elements.", "search": "Each potential relaxed the guest from starts all over the crystal and within 2.8 Å of each vacancy, and shook the lowest forms. Forms with a neighbour of another element in the vacancy, and the guest at that neighbour's site, were also sought. r²SCAN screened the unlike low ones by single points, and relaxed the likeliest. A lower form can be missed, and the guest meets no other defect or guest. Twenty random cases were searched again, harder and from another seed but with the same potentials. They gave no lower interstitial, and one trap that was 0.04 eV lower. ", "definitions": "A solution energy is that of putting one guest atom in the crystal, in the lowest form found, and is positive where that costs energy. It's static unless it has the zero-point energies, of the guest and the gas alone. At a vacancy the guest may take the empty site or lie beside it, and the removed atom joins its own pure element (N₂ gas; body-centred cubic Ta), so those energies are lower in a crystal that is poor in that element, and the sites are not for one equilibrium. A binding energy is that gained when an interstitial guest meets a vacancy that is already there. A solubility is the guests per host atom in equilibrium with 1 bar of each named gas, for an ideal gas and guests that don't meet. Above about −2 it only says how far the guest's activity must fall for the solution to be dilute, and any compound that the guest forms with the host would cap it. Values at a temperature count the guest's own harmonic vibrations and its equivalent places, but not the host's vibrations, expansion, melting or changes of phase, which can be worth a decade or two. A relaxation volume is the defect's swelling of the crystal at a fixed shape: the rise in the cell's pressure times its volume, over the bulk modulus for an even scaling of the perfect crystal. A free crystal's can differ much where the crystal is anisotropic or its atoms shift under pressure, and a small one even in sign. The strain energy is roughly what the even swelling would release, and hasn't been taken off.", "known_errors": "We found no sound measurement for this sort of guest and host, so these values are unchecked. In tests, a still finer mesh moved solution and binding energies by up to 0.07 eV (6%) in eight cases, harder datasets at 600 eV by up to 0.04 eV (1%) in six, and a self-consistent density moved five solution energies by up to 0.03 eV (1%). Seventeen metals' vacancies were within 3% of a second program's. The fine mesh's own correction can be 0.6 eV (20 to 60%), so the other methods, which borrow it, aren't wholly independent. The cell's size wasn't tested. Relaxation volumes come from the coarse mesh, and were up to 12% off for five interstitials, and probably about 20% for copper's vacancy, though one doubtful test gave 50%.", "doubts": ["Some of these results are doubtful; see the notes after them."], "host": {"name": "ε-TaN", "structure": "the hexagonal ε phase", "space_group": "P-62m (189)", "r²SCAN lattice constants, Å": [5.209, 5.209, 2.912], "r²SCAN bulk modulus, under a uniform stretch with no relaxation, GPa": 334, "supercell": "96 sites, about 10 Å or more from their images", "formation energy, eV per atom": {"r²SCAN": -1.33, "r²SCAN+rVV10": -1.4, "PBEsol": -1.34, "RPBE": -0.98}, "r²SCAN mean Bader charges, e": {"Ta": 1.67, "N": -1.67}}, "forms": {"as an interstitial": {"solution energy, eV": {"from P₂ gas": {"static": {"r²SCAN": 3.85, "r²SCAN+rVV10": 3.71, "PBEsol": 3.55, "RPBE": 3.84}, "with zero-point energies": {"r²SCAN": 3.92, "r²SCAN+rVV10": 3.78, "PBEsol": 3.62, "RPBE": 3.91}}, "from PH₃, leaving H₂": {"static": {"r²SCAN": 4.83, "r²SCAN+rVV10": 4.69, "PBEsol": 4.62, "RPBE": 4.64}, "with zero-point energies": {"r²SCAN": 4.68, "r²SCAN+rVV10": 4.54, "PBEsol": 4.48, "RPBE": 4.51}}}, "agreement": "r²SCAN, r²SCAN+rVV10, PBEsol and RPBE put the static solution energy from P₂ gas from 3.55 to 3.85 eV, a spread of 8% of r²SCAN's value.", "log₁₀ of the solubility in this form": {"under P₂": {"100 °C": {"r²SCAN": -57.5, "r²SCAN+rVV10": -55.6, "PBEsol": -53.5, "RPBE": -57.3}, "400 °C": {"r²SCAN": -34.1, "r²SCAN+rVV10": -33.0, "PBEsol": -31.8, "RPBE": -33.9}, "800 °C": {"r²SCAN": -23.1, "r²SCAN+rVV10": -22.4, "PBEsol": -21.7, "RPBE": -23.0}}, "under PH₃ and H₂": {"100 °C": {"r²SCAN": -63.8, "r²SCAN+rVV10": -62.0, "PBEsol": -61.1, "RPBE": -61.5}, "400 °C": {"r²SCAN": -35.1, "r²SCAN+rVV10": -34.1, "PBEsol": -33.6, "RPBE": -33.8}, "800 °C": {"r²SCAN": -21.7, "r²SCAN+rVV10": -21.0, "PBEsol": -20.7, "RPBE": -20.9}}}, "r²SCAN's lowest form": {"form": "The guest is on a site of N, 0.13 Å from its centre. An atom of N (2.2 Å from the guest) lies off the sites, or shares one.", "guest's nearest atoms' distances, Å": {"N": [2.24, 2.78, 2.9, 2.9, 2.9], "Ta": [2.26, 2.31, 2.33, 2.33, 2.37]}, "guest's Bader charge, e": -1.07, "guest's Bader volume, Å³": 14.4, "quanta of the guest's vibrations, meV": [58, 63, 65], "relaxation volume, Å³": 17.1, "strain energy of the fixed cell, eV": 0.28}, "other low forms": [{"static energy over that form, eV": {"r²SCAN": 0.14, "r²SCAN+rVV10": 0.14, "PBEsol": 0.17, "RPBE": 0.13}, "in r²SCAN": {"form": "The guest is on a site of N, 0.19 Å from its centre. An atom of N (2.5 Å from the guest) lies off the sites, or shares one.", "guest's nearest atoms' distances, Å": {"Ta": [2.22, 2.35, 2.35, 2.37, 2.37], "N": [2.49, 2.81, 2.81]}, "guest's Bader charge, e": -1.16, "guest's Bader volume, Å³": 15.0, "quanta of the guest's vibrations, meV": [54, 62, 67], "relaxation volume, Å³": 17.7, "strain energy of the fixed cell, eV": 0.3, "atoms around the guest (x y z from it, Å)": "Ta -2.22 0.00 0.01; Ta 0.80 1.61 1.50; Ta 0.80 -1.61 1.50; Ta 0.79 1.64 -1.52; Ta 0.79 -1.64 -1.52; N 2.02 0.00 -1.46; N -0.27 -2.80 0.00; N -0.27 2.80 0.00; N 0.20 0.00 2.91; N 0.12 0.00 -3.01; N 2.37 1.87 0.06; N 2.37 -1.87 0.06; Ta 3.34 0.00 0.05; Ta -1.86 0.00 2.90; Ta -1.88 0.00 -2.94; N -2.96 1.85 -0.01; N -2.96 -1.85 -0.01"}}]}, "at the N vacancy": {"solution energy, with the making of the vacancy, eV": {"from P₂ gas": {"static": {"r²SCAN": 3.41, "r²SCAN+rVV10": 3.41, "PBEsol": 3.27, "RPBE": 2.97}, "with zero-point energies": {"r²SCAN": 3.48, "r²SCAN+rVV10": 3.48, "PBEsol": 3.34, "RPBE": 3.04}}, "from PH₃, leaving H₂": {"static": {"r²SCAN": 4.38, "r²SCAN+rVV10": 4.39, "PBEsol": 4.34, "RPBE": 3.78}, "with zero-point energies": {"r²SCAN": 4.24, "r²SCAN+rVV10": 4.24, "PBEsol": 4.2, "RPBE": 3.64}}}, "binding energy, eV": {"static": {"r²SCAN": 4.17, "r²SCAN+rVV10": 4.19, "PBEsol": 3.91, "RPBE": 3.73}, "with zero-point energies": {"r²SCAN": 4.16, "r²SCAN+rVV10": 4.19, "PBEsol": 3.91, "RPBE": 3.73}}, "log₁₀ of the vacancies per host atom that would trap half of the guests": {"100 °C": {"r²SCAN": -55.9, "r²SCAN+rVV10": -56.3, "PBEsol": -52.5, "RPBE": -50.1}, "400 °C": {"r²SCAN": -30.8, "r²SCAN+rVV10": -31.0, "PBEsol": -28.9, "RPBE": -27.6}, "800 °C": {"r²SCAN": -19.2, "r²SCAN+rVV10": -19.3, "PBEsol": -18.0, "RPBE": -17.2}}, "in r²SCAN": {"form": "The guest is on a site of N, 0.12 Å from its centre.", "guest's nearest atoms' distances, Å": {"Ta": [2.24, 2.33, 2.33, 2.33, 2.33], "N": [2.82, 2.82]}, "guest's Bader charge, e": -1.28, "guest's Bader volume, Å³": 15.3, "quanta of the guest's vibrations, meV": [59, 64, 65], "relaxation volume, Å³": 11.6, "strain energy of the fixed cell, eV": 0.13, "atoms around the guest (x y z from it, Å)": "Ta 1.12 -1.94 0.00; Ta -1.76 -0.17 -1.52; Ta 1.03 1.44 -1.52; Ta -1.76 -0.17 1.52; Ta 1.03 1.44 1.52; N -2.26 -1.69 0.00; N 2.59 1.11 0.00; N -2.71 1.07 0.00; N 0.43 2.88 0.00; N -0.06 0.11 -2.93; N -0.06 0.11 2.93; Ta -1.63 2.82 0.00; Ta 0.96 -1.67 -2.91; Ta 0.96 -1.67 2.91"}}}, "notes_on_the_results": {"doubts": ["The fixed cell holds 0.28 eV of strain with the lowest interstitial, and in a larger one its energy would probably be lower by half of that or more."]}, "run_times": ["a perfect crystal, relaxed in r²SCAN in VASP, 3 runs (1 to 6 atoms): 60 to 465 s each on 32 vCPUs (AMD EPYC).", "a perfect crystal, relaxed in PBEsol in VASP, 2 runs (1 to 6 atoms): 65 to 263 s each on 32 vCPUs (Intel Xeon).", "a perfect crystal, relaxed in RPBE in VASP, 2 runs (1 to 6 atoms): 53 to 246 s each on 32 vCPUs (AMD EPYC).", "a perfect crystal, relaxed in r²SCAN+rVV10 in VASP, 2 runs (1 to 6 atoms): 73 to 305 s each on 32 vCPUs (AMD EPYC).", "a reference gas, relaxed in r²SCAN in VASP, with its vibrations, 4 runs (2 to 4 atoms): 186 to 377 s each on 16 vCPUs (AMD EPYC).", "a reference gas, relaxed in PBEsol in VASP, with its vibrations, 4 runs (2 to 4 atoms): 65 to 195 s each on 16 vCPUs (AMD EPYC, Intel Xeon).", "a reference gas, relaxed in RPBE in VASP, with its vibrations, 4 runs (2 to 4 atoms): 90 to 185 s each on 16 vCPUs (AMD EPYC).", "a reference gas, relaxed in r²SCAN+rVV10 in VASP, with its vibrations, 4 runs (2 to 4 atoms): 446 to 1,448 s each on 16 vCPUs (AMD EPYC).", "single points in r²SCAN and r²SCAN+rVV10 in VASP, with Bader charges by critic2, and r²SCAN's levels on the fine mesh, 12 runs (95 to 97 atoms): 1,438 to 6,575 s each on 32 vCPUs (AMD EPYC, Intel Xeon).", "a PBEsol single point in VASP, on the coarse mesh, 12 runs (95 to 97 atoms): 300 to 711 s each on 16 vCPUs (AMD EPYC, Intel Xeon).", "a RPBE single point in VASP, on the coarse mesh, 12 runs (95 to 97 atoms): 430 to 776 s each on 16 vCPUs (AMD EPYC, Intel Xeon).", "a search for forms and paths with the learned potential PET-OMat-S 1.0, which only proposes structures (97 atoms): 1,453 s on 8 vCPUs (Intel Xeon).", "a search for forms and paths with the learned potential PET-MAD-S 1.6, which only proposes structures (97 atoms): 2,046 s on 8 vCPUs (AMD EPYC).", "the choice of the next runs, with any further paths from the learned potential PET-OMat-S 1.0, 16 runs: 3 to 385 s each on 4 vCPUs (AMD EPYC, Intel Xeon).", "a r²SCAN single point in VASP, to screen a proposed structure, 118 runs (95 to 97 atoms): 295 to 829 s each on 16 vCPUs (AMD EPYC, Intel Xeon).", "a r²SCAN relaxation in VASP, with the guest's force constants, 4 runs (96 to 97 atoms): 1,022 to 1,713 s each on 32 vCPUs (AMD EPYC).", "a r²SCAN search for a saddle in VASP, with the guest's force constants and a descent to its ends, 10 runs (97 atoms): 1,337 to 4,505 s each on 32 vCPUs (AMD EPYC, Intel Xeon).", "a r²SCAN search for a saddle in VASP, from an elastic band, with the guest's force constants and a descent to its ends, 2 runs (97 atoms): 7,345 to 7,996 s each on 32 vCPUs (AMD EPYC).", "PBEsol single points in VASP, with and without spin, 4 runs (96 to 97 atoms): 766 to 1,272 s each on 16 vCPUs (AMD EPYC, Intel Xeon).", "a search for single sites' forms with the learned potential PET-MAD-S 1.6, which only proposes structures, 2 runs (95 atoms): 555 to 1,180 s each on 4 vCPUs (AMD EPYC).", "a search for single sites' forms with the learned potential PET-OMat-S 1.0, which only proposes structures, 2 runs (95 atoms): 402 to 789 s each on 4 vCPUs (AMD EPYC, Intel Xeon).", "a r²SCAN relaxation in VASP, 2 runs (95 atoms): 585 to 725 s each on 32 vCPUs (AMD EPYC, Intel Xeon).", "a search for the guest's forms at a vacancy with the learned potential PET-OMat-S 1.0, which only proposes structures, 4 runs (96 atoms): 126 to 315 s each on 8 vCPUs (AMD EPYC, Intel Xeon).", "a search for the guest's forms at a vacancy with the learned potential PET-MAD-S 1.6, which only proposes structures, 2 runs (96 atoms): 222 to 348 s each on 8 vCPUs (AMD EPYC)."]}